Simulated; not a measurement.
{"formula": "Li3Hg2SbO6", "space_group": "C2/m", "property": "band gap", "method": {"name": "HSE06, without phonons or spin–orbit coupling, but for the values that name the coupling", "program": "dft", "known_error": "In our tests on 31 oxides and halides of Zn, Cd, Ga, In, Ge, Sn or Sb, HSE06's gap was nearly always narrower than the measured one, by 0.55 eV on average."}, "notes": ["HSE06's band edges were sought on its k-mesh, at points where the ground state's bands lie at or near their edges, and where its own levels pointed to a narrower gap. So a place that symmetry doesn't fix is usually taken from those bands, and is only rough.", "The change that spin–orbit coupling makes to the gap is from HSE06 made self-consistent with it.", "Coordinates of k are in the reciprocal axes of the conventional cell."], "values": {"band_gap_eV": 1.94, "gap_type": "indirect", "valence_top_at": "near k = (0.32, 0, −0.61)", "conduction_bottom_at": "Γ", "least_direct_gap_eV": 2.26, "least_direct_gap_at": "Γ", "band_gap_with_spin_orbit_eV": 1.91, "least_direct_gap_with_spin_orbit_eV": 2.23}, "structure": {"cell": {"a": 5.652, "b": 10.072, "c": 5.302, "beta": 110.99}, "sites": [["Li", "2a", 0, 0, 0], ["Li", "4g", 0, 0.3662, 0], ["Hg", "4h", 0, 0.1736, 0.5], ["Sb", "2d", 0, 0.5, 0.5], ["O", "4i", 0.2803, 0, 0.7263], ["O", "8j", 0.2133, 0.3619, 0.7512]], "relaxed_in": "r²SCAN", "starting_structure": "a guess, made by putting other elements into a structure that a learned potential had relaxed, and scaling its cell"}, "ground_state": {"method": "r²SCAN", "program": "dft", "energy_above_hull_meV_per_atom": 109, "band_gap_eV": 1.04, "band_gap_with_spin_orbit_eV": 1.0, "magnetic_order": "none"}, "run_times": {"this_property": ["HSE06 single point with band energies, 2 runs (12 atoms): 4 s (30 k-points, bands at 1 k-point) and 33 s (5×5×5 k-mesh, bands at 6 k-points) on 16 vCPUs.", "HSE06+SOC single point with band energies (12 atoms, 30 k-points, bands at 1 k-point): 66 s on 16 vCPUs (Intel Xeon).", "Together these used 27 vCPU-minutes."]}}